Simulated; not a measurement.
{"material": "F-43m GaP(110) on F-43m BN(110)", "family": "junctions of semiconductors and insulators", "design": {"substrate": "BN F-43m", "film": "GaP", "fit": 1}, "method": "One abrupt interface between two stoichiometric slabs in vacuum, at 0 K, with the film strained to the substrate. Indices are on the axes of each space group's standard setting. Each crystal was relaxed beforehand in r²SCAN+rVV10 in VASP. The learned potential PET-MAD ranked its faces and endings, and with D3 chose the arrangement, and but for magnetic metals and some other magnets set the film's thinning and inner displacements and each slab's far face, which DFT holds as they are. r²SCAN+rVV10 in our DFT code (PAW, 480 eV, dipole correction) relaxed up to 6 Å on each side of the interface, and the same atoms of each slab alone, for up to three pairs of endings. The values are those of the pair with the highest work of separation less the cost of its two cuts, which is the potential's less what the bare slabs gain in DFT. Band edges are those of the unstrained bulk crystals in HSE06, plus any spin–orbit shift from r²SCAN in VASP, lined up by the atoms' potentials in each slab's middle, and followed to the interface along any field there.", "check_against_measurements": {"summary": "The valence offsets were compared with published measurements on 103 pairs, whatever face was measured, and the conduction offsets on 40, many of them derived from measured gaps. They were 0.91 and 0.93 eV off (root mean square). Half of the valence offsets were within 0.38 eV, but 19 missed by over 1 eV, and the worst by 3.9 eV. Sorted afterwards, those with a face that is said to be made neutral by a partly filled plane, or with a warning of a field, did no better than predicting no change, and those with a gap of over 6 eV were about 1.2 eV off. The work and the dipole are unchecked. About a fifth of the library was added after this comparison: most of its magnets, ordered alloys and semimetals, every crystal of over 24 atoms, and those with Pr, Nd or a noble gas.", "properties": {"valence offset": {"bar": "missed, with a mean error in a change of 0.92 eV, against a bar of 0.35 and 1.76 for predicting no change", "least_change_taken_as_resolved": "0.95 eV"}, "conduction offset": {"bar": "missed, with a mean error in a change of 0.70 eV, against a bar of 0.35 and 1.42 for predicting no change", "least_change_taken_as_resolved": "0.95 eV"}}}, "known_limit": "Our DFT code often warns that a k-mesh, which is shifted off Γ, lacks the crystal's symmetry. For 107 bulk crystals with that warning, the HSE06 gaps were within 0.1 eV of VASP's. Its effect on the slabs is untested.", "warnings": ["Nothing tests how far the two crystals would react in time, or whether this interface could be grown. Other faces, endings or oxygen contents can give very different values."], "substrate": {"formula": "BN", "space_group": "F-43m", "lattice_lengths_A": [3.611, 3.611, 3.611], "face": "(110)", "cells_in_the_ending": 1, "outer_planes_before_relaxing": "BN, BN at 1.3 Å, BN at 2.6 Å", "on_the_relaxed_bare_face": "each element's outermost atom lies at a depth of 0.0 Å for N and 0.2 Å for B", "hse06_gap_eV": 5.79, "r2scan_rvv10_gap_without_spin_orbit_coupling_eV": 4.96, "spin_orbit_coupling_included": false, "bare_ionisation_energy_eV": 7.94, "bare_electron_affinity_eV": 2.15}, "film": {"formula": "GaP", "space_group": "F-43m", "lattice_lengths_A": [5.434, 5.434, 5.434], "face": "(110)", "cells_in_the_ending": 1, "outer_planes_before_relaxing": "GaP, GaP at 1.9 Å", "on_the_relaxed_bare_face": "each element's outermost atom lies at a depth of 0.0 Å for P and 0.6 Å for Ga", "note": "The lattice lengths are the unstrained crystal's, and the bare levels the strained film's.", "hse06_gap_eV": 2.21, "r2scan_rvv10_gap_without_spin_orbit_coupling_eV": 1.79, "spin_orbit_coupling_included": true, "bare_ionisation_energy_eV": 5.73, "bare_electron_affinity_eV": 3.52}, "fit": "4 cells of GaP(110) on 9 of BN(110), with [1-10] along [1-1-4], in 83.0 Å² and 278 atoms; the film is strained by −0.3% and −0.3% in the plane and +0.3% along its normal", "values": {"valence_offset_eV": 1.62, "conduction_offset_eV": -1.96, "work_of_separation_J_per_m2": 0.36, "shortest_distance_across_A": 1.83, "interface_dipole_eV": -0.59, "alignment": "straddling (type I), with the lower conduction edge in GaP and the higher valence edge in GaP"}, "standard_errors": {}, "definitions": {"valence_offset_eV": "The film's valence edge less the substrate's.", "conduction_offset_eV": "The film's conduction edge less the substrate's.", "work_of_separation_J_per_m2": "The energy to part the interface into two relaxed slabs, with the film still strained.", "shortest_distance_across_A": "The shortest distance between an atom of the substrate and one of the film.", "interface_dipole_eV": "How far joining raises the film's levels against the substrate's, from where a common vacuum level puts them."}, "search": ["the learned potential PET-MAD, with D3's dispersion, relaxed 32 placings, and has a work of separation of 0.23 J/m² for this one", "BN ends, before relaxing and in one cell of its face, in BN, BN at 1.3 Å, BN at 2.6 Å", "GaP ends, before relaxing and in one cell of its face, in GaP, GaP at 1.9 Å"], "other_endings": [], "bonding": "shortest distance across 1.83 Å (P–N, the film's atom first); contacts within 1.17 times their covalent radii and 0.7 Å of both atoms' shortest: P–N 2.4 per nm² at 1.83–1.84 Å, P–B 4.8 per nm² at 2.05–2.23 Å, Ga–N 4.8 per nm² at 2.07–2.16 Å, Ga–B 3.6 per nm² at 2.08–2.41 Å", "structure": {"cell_A": [[2.553, 7.221, 0.0], [-10.212, 3.611, 0.0], [0.0, 0.0, 46.08]], "symbols": "B N B N B N B N B N B N B N B N B N B N B N B N B N B N B N B N B N B N B N B N B N B N B N B N B N B N B N B N B N B N B N B N B N B N B N B N B N B N B N B N B N B N B N B N B N B N B N B N B N B N B N B N B N B N B N B N B N B N B N B N B N B N B N B N B N B N B N B N B N B N B N B N B N B N B N B N B N B N B N B N B N B N B N B N B N B N B N B N B N B N B N B N B N B N B N B N B N B N B N Ga P Ga P Ga P Ga P Ga P Ga P Ga P Ga P Ga P Ga P Ga P Ga P Ga P Ga P Ga P Ga P Ga P Ga P Ga P Ga P Ga P Ga P Ga P Ga P Ga P Ga P Ga P Ga P Ga P Ga P Ga P Ga P Ga P Ga P Ga P Ga P Ga P Ga P Ga P Ga P", "substrate_atoms": 198, "positions_from_the_learned_potential_A": [[-7.66, 7.03, 7.27], [-6.38, 6.38, 7.05], [-6.38, 5.41, 8.27], [-7.66, 4.53, 8.29], [-7.66, 3.61, 9.61], [-6.38, 6.32, 9.6], [-6.38, 5.42, 10.87], [-7.66, 4.51, 10.87], [-7.66, 7.22, 12.14], [-6.38, 6.32, 12.14], [-6.38, 5.42, 13.42], [-7.66, 4.51, 13.42], [-7.66, 3.61, 14.7], [-6.38, 6.32, 14.7], [-6.38, 5.42, 15.97], [-7.66, 4.51, 15.97], [-7.66, 3.61, 17.25], [-6.39, 6.32, 17.24], [-6.38, 5.41, 18.52], [-7.67, 4.51, 18.54], [-7.73, 3.65, 19.87], [-6.32, 6.34, 19.71], [-7.66, 10.64, 7.27], [-6.38, 9.99, 7.05], [-6.38, 9.02, 8.27], [-7.66, 8.14, 8.29], [-7.66, 7.22, 9.61], [-6.38, 9.93, 9.6], [-6.38, 9.03, 10.87], [-7.66, 8.12, 10.87], [-10.21, 3.61, 12.14], [-6.38, 9.93, 12.14], [-6.38, 9.03, 13.42], [-7.66, 8.12, 13.42], [-7.66, 7.22, 14.7], [-6.38, 9.93, 14.7], [-6.38, 9.03, 15.97], [-7.66, 8.12, 15.97], [-7.65, 7.22, 17.22], [-6.38, 9.94, 17.26], [-6.4, 9.05, 18.52], [-7.65, 8.14, 18.5], [-7.51, 7.2, 19.72], [-6.51, 9.93, 19.84], [-5.11, 7.03, 7.27], [-3.83, 6.38, 7.05], [-3.83, 5.41, 8.27], [-5.11, 4.53, 8.29], [-5.11, 3.61, 9.61], [-3.83, 6.32, 9.6], [-3.83, 5.42, 10.87], [-5.11, 4.51, 10.87], [-5.11, 7.22, 12.14], [-3.83, 6.32, 12.14], [-3.83, 5.42, 13.42], [-5.11, 4.51, 13.42], [-5.11, 3.61, 14.7], [-3.83, 6.32, 14.7], [-3.83, 5.42, 15.97], [-5.11, 4.51, 15.97], [-5.1, 3.6, 17.2], [-3.82, 6.32, 17.25], [-3.8, 5.41, 18.55], [-5.1, 4.55, 18.5], [-5.1, 3.46, 19.49], [-3.83, 6.41, 19.79], [-7.66, 3.42, 7.27], [-6.38, 2.76, 7.05], [-3.83, 9.02, 8.27], [-5.11, 8.14, 8.29], [-5.11, 7.22, 9.61], [-6.38, 2.71, 9.6], [-3.83, 9.03, 10.87], [-5.11, 8.12, 10.87], [-7.66, 3.61, 12.14], [-6.38, 2.71, 12.14], [-3.83, 9.03, 13.42], [-5.11, 8.12, 13.42], [-5.11, 7.22, 14.7], [-6.38, 2.71, 14.7], [-3.83, 9.03, 15.97], [-5.11, 8.12, 15.97], [-5.1, 7.22, 17.21], [-6.38, 2.71, 17.27], [-3.82, 9.04, 18.57], [-5.11, 8.19, 18.56], [-5.1, 7.06, 19.53], [-6.38, 2.87, 19.91], [-2.55, 7.03, 7.27], [-1.28, 6.38, 7.05], [-1.28, 5.41, 8.27], [-2.55, 4.53, 8.29], [-2.55, 3.61, 9.61], [-1.28, 6.32, 9.6], [-1.28, 5.42, 10.87], [-2.55, 4.51, 10.87], [-2.55, 7.22, 12.14], [-1.28, 6.32, 12.14], [-1.28, 5.42, 13.42], [-2.55, 4.51, 13.42], [-2.55, 3.61, 14.7], [-1.28, 6.32, 14.7], [-1.28, 5.42, 15.97], [-2.55, 4.51, 15.97], [-2.55, 3.61, 17.26], [-1.28, 6.31, 17.23], [-1.28, 5.38, 18.53], [-2.55, 4.51, 18.57], [-2.59, 3.51, 19.87], [-1.27, 6.32, 19.72], [-5.11, 3.42, 7.27], [-3.83, 2.76, 7.05], [-3.83, 1.8, 8.27], [-2.55, 8.14, 8.29], [-2.55, 7.22, 9.61], [-3.83, 2.71, 9.6], [-3.83, 1.81, 10.87], [-2.55, 8.12, 10.87], [-5.11, 3.61, 12.14], [-3.83, 2.71, 12.14], [-3.83, 1.81, 13.42], [-2.55, 8.12, 13.42], [-2.55, 7.22, 14.7], [-3.83, 2.71, 14.7], [-3.83, 1.81, 15.97], [-2.55, 8.12, 15.97], [-2.55, 7.23, 17.25], [-3.84, 2.71, 17.21], [-3.85, 1.81, 18.5], [-2.56, 8.15, 18.55], [-2.48, 7.18, 19.8], [-3.87, 2.72, 19.66], [-0.0, 3.42, 7.27], [-8.94, 6.38, 7.05], [-8.94, 5.41, 8.27], [-0.0, 0.92, 8.29], [-7.66, 10.83, 9.61], [-8.94, 6.32, 9.6], [-8.94, 5.42, 10.87], [0.0, 0.9, 10.87], [0.0, 3.61, 12.14], [-8.94, 6.32, 12.14], [-8.94, 5.42, 13.42], [0.0, 0.9, 13.42], [-7.66, 10.83, 14.7], [-8.94, 6.32, 14.7], [-8.94, 5.42, 15.97], [0.0, 0.9, 15.97], [-0.0, 0.01, 17.23], [-8.93, 6.32, 17.25], [-8.91, 5.41, 18.51], [-0.0, 0.93, 18.54], [2.44, 7.19, 19.74], [-8.8, 6.33, 19.82], [-0.0, 7.03, 7.27], [1.28, 6.38, 7.05], [1.28, 5.41, 8.27], [-0.0, 4.53, 8.29], [0.0, 3.61, 9.61], [1.28, 6.32, 9.6], [1.28, 5.42, 10.87], [0.0, 4.51, 10.87], [0.0, 7.22, 12.14], [1.28, 6.32, 12.14], [1.28, 5.42, 13.42], [0.0, 4.51, 13.42], [0.0, 3.61, 14.7], [1.28, 6.32, 14.7], [1.28, 5.42, 15.97], [0.0, 4.51, 15.97], [-0.01, 3.6, 17.24], [1.27, 6.33, 17.23], [1.26, 5.39, 18.48], [0.01, 4.48, 18.51], [0.04, 3.59, 19.83], [1.19, 6.35, 19.7], [-2.55, 3.42, 7.27], [-1.28, 2.76, 7.05], [-1.28, 1.8, 8.27], [-2.55, 0.92, 8.29], [0.0, 7.22, 9.61], [-1.28, 2.71, 9.6], [-1.28, 1.81, 10.87], [0.0, 8.12, 10.87], [-2.55, 3.61, 12.14], [-1.28, 2.71, 12.14], [-1.28, 1.81, 13.42], [-2.55, 0.9, 13.42], [0.0, 7.22, 14.7], [-1.28, 2.71, 14.7], [-1.28, 1.81, 15.97], [-2.55, 0.9, 15.97], [-0.01, 7.22, 17.2], [-1.28, 2.71, 17.26], [-1.26, 1.84, 18.55], [-2.56, 0.94, 18.53], [-0.06, 7.03, 19.47], [-1.24, 2.72, 19.86], [-5.63, 9.04, 38.42], [-5.19, 6.86, 39.03], [-4.07, 6.47, 36.97], [-7.26, 9.62, 36.88], [-5.97, 9.17, 34.95], [-5.32, 6.91, 34.99], [-4.07, 6.47, 33.05], [-7.26, 9.62, 33.05], [-5.99, 9.17, 31.12], [-5.35, 6.92, 31.12], [-4.07, 6.47, 29.19], [-7.26, 9.62, 29.19], [-5.99, 9.17, 27.27], [-5.35, 6.92, 27.27], [-4.07, 6.43, 25.39], [-7.21, 9.6, 25.29], [-5.95, 9.06, 23.34], [-5.41, 6.8, 23.49], [-3.91, 6.24, 21.83], [-6.97, 8.76, 21.2], [-0.52, 7.24, 38.42], [-0.08, 5.05, 39.03], [1.03, 4.66, 36.97], [-2.15, 7.82, 36.88], [-0.87, 7.36, 34.95], [-0.22, 5.1, 34.99], [1.03, 4.66, 33.05], [-2.15, 7.82, 33.05], [-0.88, 7.37, 31.12], [-0.24, 5.11, 31.12], [1.03, 4.66, 29.19], [-2.15, 7.82, 29.19], [-0.88, 7.37, 27.27], [-0.24, 5.11, 27.27], [1.08, 4.69, 25.37], [-2.18, 7.83, 25.36], [-0.85, 7.44, 23.47], [-0.15, 5.24, 23.47], [0.65, 5.04, 21.22], [-2.29, 7.85, 21.7], [-6.9, 5.43, 38.42], [-6.47, 3.25, 39.03], [-5.35, 2.86, 36.97], [-8.53, 6.01, 36.88], [-7.25, 5.56, 34.95], [-6.6, 3.3, 34.99], [-5.35, 2.85, 33.05], [-8.54, 6.01, 33.05], [-7.26, 5.56, 31.12], [-6.62, 3.3, 31.12], [-5.35, 2.85, 29.19], [-8.54, 6.01, 29.19], [-7.26, 5.56, 27.27], [-6.62, 3.3, 27.27], [-5.37, 2.86, 25.36], [-8.56, 6.04, 25.32], [-7.37, 5.6, 23.33], [-6.74, 3.35, 23.47], [-5.29, 2.8, 21.78], [-8.43, 5.19, 21.18], [-1.8, 3.63, 38.42], [-1.36, 1.44, 39.03], [-0.24, 1.05, 36.97], [-3.43, 4.21, 36.88], [-2.14, 3.75, 34.95], [-1.49, 1.49, 34.99], [-0.24, 1.05, 33.05], [-3.43, 4.21, 33.05], [-2.16, 3.76, 31.12], [-1.52, 1.5, 31.12], [-0.24, 1.05, 29.19], [-3.43, 4.21, 29.19], [-2.16, 3.76, 27.27], [-1.52, 1.5, 27.27], [-0.21, 1.02, 25.36], [-3.43, 4.19, 25.38], [-2.01, 3.81, 23.58], [-1.48, 1.55, 23.48], [-0.6, 1.31, 21.34], [-3.27, 4.09, 21.72]], "relaxed_positions_A": [[-7.66, 7.03, 7.27], [-6.38, 6.38, 7.05], [-6.38, 5.41, 8.27], [-7.66, 4.53, 8.29], [-7.66, 3.61, 9.61], [-6.38, 6.32, 9.6], [-6.38, 5.42, 10.87], [-7.66, 4.51, 10.87], [-7.66, 7.22, 12.14], [-6.38, 6.32, 12.14], [-6.38, 5.42, 13.42], [-7.66, 4.51, 13.42], [-7.66, 3.61, 14.7], [-6.38, 6.32, 14.7], [-6.38, 5.42, 15.97], [-7.66, 4.51, 15.97], [-7.66, 3.61, 17.26], [-6.38, 6.32, 17.23], [-6.38, 5.4, 18.53], [-7.68, 4.5, 18.54], [-7.73, 3.66, 19.87], [-6.32, 6.32, 19.71], [-7.66, 10.64, 7.27], [-6.38, 9.99, 7.05], [-6.38, 9.02, 8.27], [-7.66, 8.14, 8.29], [-7.66, 7.22, 9.61], [-6.38, 9.93, 9.6], [-6.38, 9.03, 10.87], [-7.66, 8.12, 10.87], [-10.21, 3.61, 12.14], [-6.38, 9.93, 12.14], [-6.38, 9.03, 13.42], [-7.66, 8.12, 13.42], [-7.66, 7.22, 14.7], [-6.38, 9.93, 14.7], [-6.38, 9.03, 15.97], [-7.66, 8.12, 15.97], [-7.66, 7.21, 17.23], [-6.39, 9.94, 17.25], [-6.4, 9.06, 18.53], [-7.65, 8.14, 18.51], [-7.51, 7.18, 19.7], [-6.49, 9.95, 19.85], [-5.11, 7.03, 7.27], [-3.83, 6.38, 7.05], [-3.83, 5.41, 8.27], [-5.11, 4.53, 8.29], [-5.11, 3.61, 9.61], [-3.83, 6.32, 9.6], [-3.83, 5.42, 10.87], [-5.11, 4.51, 10.87], [-5.11, 7.22, 12.14], [-3.83, 6.32, 12.14], [-3.83, 5.42, 13.42], [-5.11, 4.51, 13.42], [-5.11, 3.61, 14.7], [-3.83, 6.32, 14.7], [-3.83, 5.42, 15.97], [-5.11, 4.51, 15.97], [-5.09, 3.6, 17.21], [-3.83, 6.32, 17.26], [-3.81, 5.41, 18.57], [-5.1, 4.53, 18.51], [-5.1, 3.46, 19.51], [-3.85, 6.43, 19.81], [-7.66, 3.42, 7.27], [-6.38, 2.76, 7.05], [-3.83, 9.02, 8.27], [-5.11, 8.14, 8.29], [-5.11, 7.22, 9.61], [-6.38, 2.71, 9.6], [-3.83, 9.03, 10.87], [-5.11, 8.12, 10.87], [-7.66, 3.61, 12.14], [-6.38, 2.71, 12.14], [-3.83, 9.03, 13.42], [-5.11, 8.12, 13.42], [-5.11, 7.22, 14.7], [-6.38, 2.71, 14.7], [-3.83, 9.03, 15.97], [-5.11, 8.12, 15.97], [-5.11, 7.22, 17.23], [-6.38, 2.71, 17.27], [-3.82, 9.03, 18.57], [-5.11, 8.19, 18.56], [-5.12, 7.09, 19.57], [-6.38, 2.88, 19.93], [-2.55, 7.03, 7.27], [-1.28, 6.38, 7.05], [-1.28, 5.41, 8.27], [-2.55, 4.53, 8.29], [-2.55, 3.61, 9.61], [-1.28, 6.32, 9.6], [-1.28, 5.42, 10.87], [-2.55, 4.51, 10.87], [-2.55, 7.22, 12.14], [-1.28, 6.32, 12.14], [-1.28, 5.42, 13.42], [-2.55, 4.51, 13.42], [-2.55, 3.61, 14.7], [-1.28, 6.32, 14.7], [-1.28, 5.42, 15.97], [-2.55, 4.51, 15.97], [-2.56, 3.61, 17.27], [-1.28, 6.31, 17.24], [-1.28, 5.37, 18.56], [-2.56, 4.51, 18.58], [-2.6, 3.5, 19.88], [-1.26, 6.31, 19.74], [-5.11, 3.42, 7.27], [-3.83, 2.76, 7.05], [-3.83, 1.8, 8.27], [-2.55, 8.14, 8.29], [-2.55, 7.22, 9.61], [-3.83, 2.71, 9.6], [-3.83, 1.81, 10.87], [-2.55, 8.12, 10.87], [-5.11, 3.61, 12.14], [-3.83, 2.71, 12.14], [-3.83, 1.81, 13.42], [-2.55, 8.12, 13.42], [-2.55, 7.22, 14.7], [-3.83, 2.71, 14.7], [-3.83, 1.81, 15.97], [-2.55, 8.12, 15.97], [-2.55, 7.22, 17.26], [-3.83, 2.7, 17.22], [-3.84, 1.79, 18.51], [-2.56, 8.14, 18.55], [-2.48, 7.18, 19.8], [-3.88, 2.7, 19.68], [-0.0, 3.42, 7.27], [-8.94, 6.38, 7.05], [-8.94, 5.41, 8.27], [-0.0, 0.92, 8.29], [-7.66, 10.83, 9.61], [-8.94, 6.32, 9.6], [-8.94, 5.42, 10.87], [0.0, 0.9, 10.87], [0.0, 3.61, 12.14], [-8.94, 6.32, 12.14], [-8.94, 5.42, 13.42], [0.0, 0.9, 13.42], [-7.66, 10.83, 14.7], [-8.94, 6.32, 14.7], [-8.94, 5.42, 15.97], [0.0, 0.9, 15.97], [-0.01, 0.01, 17.25], [-8.93, 6.31, 17.25], [-8.92, 5.4, 18.52], [-0.01, 0.92, 18.54], [2.4, 7.2, 19.81], [-8.8, 6.33, 19.83], [-0.0, 7.03, 7.27], [1.28, 6.38, 7.05], [1.28, 5.41, 8.27], [-0.0, 4.53, 8.29], [0.0, 3.61, 9.61], [1.28, 6.32, 9.6], [1.28, 5.42, 10.87], [0.0, 4.51, 10.87], [0.0, 7.22, 12.14], [1.28, 6.32, 12.14], [1.28, 5.42, 13.42], [0.0, 4.51, 13.42], [0.0, 3.61, 14.7], [1.28, 6.32, 14.7], [1.28, 5.42, 15.97], [0.0, 4.51, 15.97], [-0.01, 3.6, 17.25], [1.27, 6.31, 17.23], [1.26, 5.38, 18.5], [0.01, 4.47, 18.52], [0.04, 3.6, 19.86], [1.18, 6.3, 19.71], [-2.55, 3.42, 7.27], [-1.28, 2.76, 7.05], [-1.28, 1.8, 8.27], [-2.55, 0.92, 8.29], [0.0, 7.22, 9.61], [-1.28, 2.71, 9.6], [-1.28, 1.81, 10.87], [0.0, 8.12, 10.87], [-2.55, 3.61, 12.14], [-1.28, 2.71, 12.14], [-1.28, 1.81, 13.42], [-2.55, 0.9, 13.42], [0.0, 7.22, 14.7], [-1.28, 2.71, 14.7], [-1.28, 1.81, 15.97], [-2.55, 0.9, 15.97], [-0.0, 7.21, 17.22], [-1.28, 2.71, 17.26], [-1.27, 1.83, 18.58], [-2.56, 0.92, 18.54], [-0.06, 7.02, 19.5], [-1.24, 2.71, 19.89], [-5.63, 9.08, 38.46], [-5.19, 6.9, 39.07], [-4.07, 6.51, 37.01], [-7.26, 9.66, 36.92], [-5.97, 9.21, 34.99], [-5.32, 6.95, 35.03], [-4.07, 6.5, 33.09], [-7.26, 9.66, 33.09], [-5.99, 9.21, 31.16], [-5.34, 6.95, 31.16], [-4.07, 6.5, 29.23], [-7.26, 9.66, 29.23], [-5.99, 9.21, 27.31], [-5.34, 6.95, 27.31], [-4.07, 6.47, 25.42], [-7.22, 9.64, 25.34], [-5.98, 9.11, 23.38], [-5.4, 6.85, 23.52], [-3.92, 6.23, 21.86], [-6.81, 8.72, 21.17], [-0.52, 7.28, 38.46], [-0.08, 5.09, 39.07], [1.03, 4.7, 37.01], [-2.15, 7.86, 36.92], [-0.87, 7.4, 34.99], [-0.22, 5.14, 35.03], [1.03, 4.7, 33.09], [-2.15, 7.86, 33.09], [-0.88, 7.41, 31.16], [-0.24, 5.15, 31.16], [1.03, 4.7, 29.23], [-2.15, 7.86, 29.23], [-0.88, 7.41, 27.31], [-0.24, 5.15, 27.31], [1.07, 4.72, 25.39], [-2.17, 7.87, 25.38], [-0.84, 7.46, 23.49], [-0.15, 5.25, 23.47], [0.7, 5.01, 21.27], [-2.3, 7.83, 21.73], [-6.9, 5.47, 38.46], [-6.47, 3.29, 39.07], [-5.35, 2.9, 37.01], [-8.53, 6.05, 36.92], [-7.25, 5.6, 34.99], [-6.6, 3.34, 35.03], [-5.35, 2.89, 33.09], [-8.54, 6.05, 33.09], [-7.26, 5.6, 31.16], [-6.62, 3.34, 31.16], [-5.35, 2.89, 29.23], [-8.54, 6.05, 29.23], [-7.26, 5.6, 27.31], [-6.62, 3.34, 27.31], [-5.37, 2.89, 25.39], [-8.55, 6.07, 25.34], [-7.34, 5.63, 23.35], [-6.75, 3.38, 23.51], [-5.35, 2.78, 21.8], [-8.41, 5.21, 21.23], [-1.8, 3.67, 38.46], [-1.36, 1.48, 39.07], [-0.24, 1.09, 37.01], [-3.43, 4.25, 36.92], [-2.14, 3.79, 34.99], [-1.49, 1.53, 35.03], [-0.24, 1.09, 33.09], [-3.43, 4.25, 33.09], [-2.16, 3.8, 31.16], [-1.52, 1.54, 31.16], [-0.24, 1.09, 29.23], [-3.43, 4.25, 29.23], [-2.16, 3.8, 27.31], [-1.52, 1.54, 27.31], [-0.21, 1.06, 25.38], [-3.43, 4.23, 25.41], [-2.01, 3.81, 23.6], [-1.46, 1.55, 23.47], [-0.54, 1.3, 21.36], [-3.3, 4.08, 21.74]], "largest_force_eV_per_A": 0.084}, "run_times": ["structure search with the learned potential PET-MAD and D3 (278 atoms): 1,159 s on 16 vCPUs (AMD EPYC).", "r²SCAN+rVV10 potentials and edges of a bulk crystal in our DFT code, 2 runs (2 atoms): 3 to 5 s each on 16 vCPUs (AMD EPYC).", "HSE06 band edges of a bulk crystal in our DFT code, 2 runs (2 atoms): 6 to 8 s each on 16 vCPUs (AMD EPYC, Intel Xeon).", "r²SCAN+rVV10 relaxation of a slab in our DFT code, 3 runs (80 to 278 atoms): 41 to 1,740 s each on 16 vCPUs (AMD EPYC).", "r²SCAN+rVV10 single point of a slab in our DFT code, 3 runs (80 to 278 atoms): 51 to 268 s each on 16 vCPUs (AMD EPYC, Intel Xeon)."]}